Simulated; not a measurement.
{"formula": "La6CoCl10", "space_group": "P-1", "property": "a calculation that gave no result", "of": {"calculation": "a fit to the energies of spin orders", "settings": {"transition": "Néel"}}, "method": {"name": "a fit to the energies of spin orders, for the crystal as relaxed in r²SCAN+rVV10", "program": "The DFT code for the ground state"}, "notes": ["The remaining notes are on the crystal's structure and ground state.", "Without a U, the gap in r²SCAN+rVV10 of a compound with moments on an open d shell can be several times too narrow.", "r²SCAN+rVV10 can choose the wrong magnetic order, or give one to a crystal that really has none."], "caution": "The crystal's structure or ground state is in some doubt; see the notes after the results.", "structure": {"cell": {"a": 7.57, "b": 8.762, "c": 9.447, "alpha": 119.22, "beta": 107.31, "gamma": 98.57}, "sites": [["La", "2i", -0.0042, 0.8358, 0.6423], ["La", "2i", 0.1248, 0.7655, 0.0417], ["La", "2i", 0.4013, 0.2588, 0.181], ["Co", "1a", 0, 0, 0], ["Cl", "2i", 0.1312, 0.8822, 0.3884], ["Cl", "2i", 0.1589, 0.5758, 0.7021], ["Cl", "2i", 0.2599, 0.4572, 0.0347], ["Cl", "2i", 0.4341, 0.3197, 0.5176], ["Cl", "2i", 0.4429, 0.0441, 0.8328]], "relaxed_in": "r²SCAN+rVV10", "starting_structure": "a guess, made by putting other elements into another crystal's structure, and relaxing or resizing it with learned potentials"}, "ground_state": {"method": "r²SCAN+rVV10", "program": "dft", "energy_above_hull_meV_per_atom": 44, "magnetic_order": "antiferromagnetic", "kind_of_order_is_decided_in_this_method": false}, "notes_on_the_results": {"notes": ["The calculation in r²SCAN+rVV10 gave no ordering temperature. The couplings were to be fitted to the energies of collinear orders. 14 runs were made, in cells of up to 34 atoms, of which 14 are left out, for moments that changed their sizes or directions. That leaves too few to fix the couplings, so there are no values. Spins that turn over or change size with their order don't follow a Heisenberg model.", "The remaining notes are on the crystal's structure and ground state.", "The crystal's relaxation moved far from the starting structure.", "The magnetic order is undecided, since the lowest states are too close to rank with confidence. The spins lie 7.6 Å or more apart and hardly couple, so they would be paramagnetic at all but the lowest temperatures.", "The gap depends on the order: in r²SCAN+rVV10 and on the same k-points, another state, with a net moment of 1.0 μB per formula unit, has a gap that is 0.08 eV narrower."]}, "run_times": {"this_calculation": ["r²SCAN+rVV10 single point, 14 runs (34 atoms, 24 k-points, spin-polarised): 30 s to 2.2 min each on 16 vCPUs (Intel Xeon), summing to 14 min."]}}